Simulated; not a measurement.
{"series": "Ordered monolayers: R–PO(OH)₂ → RPO₃* + H₂; bare Al(111); 4.84 molecules per nm²", "what_changes": "the tail", "about": "These values are gathered from the members' own records, and the series may have further members that aren't given here. A pair of members is compared in the methods that have both. The methods disagree on it if two put it in opposite orders, each by more than any stated margin, and it's otherwise too close to tell if one is within that margin. Signs are counted likewise. A percentage is null where the mean size is within the margin. Agreement between methods doesn't show that they're right.", "quantities": [{"quantity": "the energy of the equation, per molecule, in eV", "methods_and_checks": ["Plane-wave PAW DFT in VASP 6.6.1, at 0 K with no vibrations. rev-vdW-DF2 relaxed the structures, and r²SCAN+rVV10, optB88-vdW and BEEF-vdW are single points on those. This slab is thin: in single points with six more planes, three layers bound 0.05 to 0.14 eV (3 to 4%) more weakly, and their changes of work function were up to 0.1 eV (8%) more negative. These calculations missed our marks against measured monolayers, as their changes of work function are off by 69 to 87%, mostly too negative, and their energies are unchecked. A second, harder search of 55 random layers found a packing over 0.1 eV lower for 3 of them, by up to 0.3 eV (16%). It moved their changes of work function, which depend strongly on the packing, by about 0.14 eV (12%) on average, and by up to 1.6 eV."], "members": [{"member": "R = butyl", "note": "The molecules have pulled 1 Al a cell out of the face, so they may go on to etch it.", "rev-vdW-DF2": -4.15, "r²SCAN+rVV10": -4.3, "optB88-vdW": -4.73, "BEEF-vdW": -3.91}, {"member": "R = phenyl", "note": "The molecules have pulled 2 Al a cell out of the face, so they may go on to etch it.", "rev-vdW-DF2": -4.2, "r²SCAN+rVV10": -4.32, "optB88-vdW": -4.8, "BEEF-vdW": -3.87}, {"member": "R = octyl", "note": "The molecules have pulled 1 Al a cell out of the face, so they may go on to etch it.", "rev-vdW-DF2": -4.47, "r²SCAN+rVV10": -4.63, "optB88-vdW": -5.19, "BEEF-vdW": -4.14}, {"member": "R = dodecyl", "note": "The molecules have pulled 1 Al a cell out of the face, so they may go on to etch it.", "rev-vdW-DF2": -4.81, "r²SCAN+rVV10": -4.97, "optB88-vdW": -5.68, "BEEF-vdW": -4.37}, {"member": "R = octadecyl", "note": "The molecules have pulled 1 Al a cell out of the face, so they may go on to etch it.", "rev-vdW-DF2": -5.25, "r²SCAN+rVV10": -5.41, "optB88-vdW": -6.33, "BEEF-vdW": -4.73}], "agreement": {"margin": 0.1, "all methods": {"on_each_member's_sign": {"agree": 5, "disagree": 0}, "on_each_pair's_order": {"agree": 9, "disagree": 0, "too_close_to_tell": 1}}, "r²SCAN+rVV10 against rev-vdW-DF2": {"on_each_member's_sign": {"agree": 5, "disagree": 0}, "on_each_pair's_order": {"agree": 9, "disagree": 0, "too_close_to_tell": 1}, "mean_difference": -0.15, "mean_absolute_difference_as_percent_of_the_mean_size": 3.3, "mean_absolute_difference_in_changes_between_members_as_percent_of_their_mean_size": 3.2}, "optB88-vdW against rev-vdW-DF2": {"on_each_member's_sign": {"agree": 5, "disagree": 0}, "on_each_pair's_order": {"agree": 9, "disagree": 0, "too_close_to_tell": 1}, "mean_difference": -0.77, "mean_absolute_difference_as_percent_of_the_mean_size": 16.8, "mean_absolute_difference_in_changes_between_members_as_percent_of_their_mean_size": 45.2}, "BEEF-vdW against rev-vdW-DF2": {"on_each_member's_sign": {"agree": 5, "disagree": 0}, "on_each_pair's_order": {"agree": 9, "disagree": 0, "too_close_to_tell": 1}, "mean_difference": 0.372, "mean_absolute_difference_as_percent_of_the_mean_size": 8.1, "mean_absolute_difference_in_changes_between_members_as_percent_of_their_mean_size": 23.8}}}, {"quantity": "the change of work function, in eV", "methods_and_checks": ["Plane-wave PAW DFT in VASP 6.6.1, at 0 K with no vibrations. rev-vdW-DF2 relaxed the structures, and r²SCAN+rVV10, optB88-vdW and BEEF-vdW are single points on those. This slab is thin: in single points with six more planes, three layers bound 0.05 to 0.14 eV (3 to 4%) more weakly, and their changes of work function were up to 0.1 eV (8%) more negative. These calculations missed our marks against measured monolayers, as their changes of work function are off by 69 to 87%, mostly too negative, and their energies are unchecked. A second, harder search of 55 random layers found a packing over 0.1 eV lower for 3 of them, by up to 0.3 eV (16%). It moved their changes of work function, which depend strongly on the packing, by about 0.14 eV (12%) on average, and by up to 1.6 eV."], "members": [{"member": "R = butyl", "note": "The molecules have pulled 1 Al a cell out of the face, so they may go on to etch it.", "rev-vdW-DF2": -1.83, "r²SCAN+rVV10": -1.92, "optB88-vdW": -1.78, "BEEF-vdW": -1.77}, {"member": "R = phenyl", "note": "The molecules have pulled 2 Al a cell out of the face, so they may go on to etch it.", "rev-vdW-DF2": -1.79, "r²SCAN+rVV10": -1.88, "optB88-vdW": -1.74, "BEEF-vdW": -1.73}, {"member": "R = octyl", "note": "The molecules have pulled 1 Al a cell out of the face, so they may go on to etch it.", "rev-vdW-DF2": -1.81, "r²SCAN+rVV10": -1.9, "optB88-vdW": -1.76, "BEEF-vdW": -1.75}, {"member": "R = dodecyl", "note": "The molecules have pulled 1 Al a cell out of the face, so they may go on to etch it.", "rev-vdW-DF2": -1.8, "r²SCAN+rVV10": -1.88, "optB88-vdW": -1.75, "BEEF-vdW": -1.74}, {"member": "R = octadecyl", "note": "The molecules have pulled 1 Al a cell out of the face, so they may go on to etch it.", "rev-vdW-DF2": -1.8, "r²SCAN+rVV10": -1.88, "optB88-vdW": -1.75, "BEEF-vdW": -1.74}], "agreement": {"margin": 0.3, "all methods": {"on_each_member's_sign": {"agree": 5, "disagree": 0}, "on_each_pair's_order": {"agree": 0, "disagree": 0, "too_close_to_tell": 10}}, "r²SCAN+rVV10 against rev-vdW-DF2": {"on_each_member's_sign": {"agree": 5, "disagree": 0}, "on_each_pair's_order": {"agree": 0, "disagree": 0, "too_close_to_tell": 10}, "mean_difference": -0.086, "mean_absolute_difference_as_percent_of_the_mean_size": 4.8, "mean_absolute_difference_in_changes_between_members_as_percent_of_their_mean_size": null}, "optB88-vdW against rev-vdW-DF2": {"on_each_member's_sign": {"agree": 5, "disagree": 0}, "on_each_pair's_order": {"agree": 0, "disagree": 0, "too_close_to_tell": 10}, "mean_difference": 0.05, "mean_absolute_difference_as_percent_of_the_mean_size": 2.8, "mean_absolute_difference_in_changes_between_members_as_percent_of_their_mean_size": null}, "BEEF-vdW against rev-vdW-DF2": {"on_each_member's_sign": {"agree": 5, "disagree": 0}, "on_each_pair's_order": {"agree": 0, "disagree": 0, "too_close_to_tell": 10}, "mean_difference": 0.06, "mean_absolute_difference_as_percent_of_the_mean_size": 3.3, "mean_absolute_difference_in_changes_between_members_as_percent_of_their_mean_size": null}}}]}